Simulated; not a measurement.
{"formula": "FrAsP2O8", "space_group": "P-3", "property": "orbital make-up of the electronic states", "method": {"name": "r²SCAN, with Löwdin's projections of the states", "program": "our DFT code", "known_error": "In our tests on 61 crystals, our DFT code and VASP agreed within 0.05 eV on a centre and 1 point on a share nine times in ten, but another choice of orbitals often changes a share by 10 to 60% of itself, and typically moves a centre by 0.1 eV, or by 0.3 for an early metal's d and 0.7 for a metal's p."}, "notes": ["Our DFT code projects the states on free atoms' orbitals, made orthogonal by Löwdin's method, and our own script averages over energy, so counts and shares are approximate.", "A shell's centre is the mean energy of the middle 80% of its filled states, over all its element's atoms, and its marks are the means around their 10% and 90% points. Its count includes its share of the bonds, so a formally empty shell has one too.", "What a shell has below the lowest energy that is counted, as in the 2s bands of N, O and F, is left out, so its count can be short.", "Energies are from the valence-band top, and states are counted down to −12 eV, or −17 for As 4s. A shell may have gaps between its marks, so its centre is a mean and needn't be a level. Weight in a distant band can pull a mark far out, and the centre too.", "The shares of the highest filled and the lowest empty state are means over any states that are degenerate with them. Those within 0.3 eV can differ, since a flatter band nearby can outweigh that state.", "The rest of the states lies in shells that aren't named, such as most elements' outer s, or in no orbital, as between the atoms. Most metals' empty p shells aren't projected on, so their neighbours' counts and shares take in part of that weight.", "The values leave out spin–orbit coupling.", "The remaining notes are on the crystal's structure and ground state.", "Nearly all the compounds of Fr from which the hull is built are copies of like elements' compounds, so a missing competing phase is likelier than usual.", "The gap in r²SCAN is typically 20 to 30% too narrow, by our tests."], "structure": {"cell": {"a": 4.673, "c": 9.487}, "sites": [["Fr", "1a", 0, 0, 0], ["As", "1b", 0, 0, 0.5], ["P", "2d", "1/3", "2/3", 0.3283], ["O", "2d", "1/3", "2/3", 0.1723], ["O", "6g", 0.0457, 0.3341, 0.3871]], "relaxed_in": "r²SCAN", "starting_structure": "a guess, made by putting other elements into another crystal's structure, with its cell estimated from like compounds, by learned potentials and a fit to DFT's volumes"}, "values": {"filled_shells": {"As 4s": {"electrons_per_atom": 0.6, "centre_eV": -11.62, "lower_mark_eV": -12.7, "upper_mark_eV": -5.5}, "As 4p": {"electrons_per_atom": 1.2, "centre_eV": -7.87, "lower_mark_eV": -9.5, "upper_mark_eV": -3.7}, "P 3p": {"electrons_per_atom": 1.1, "centre_eV": -5.26, "lower_mark_eV": -8.9, "upper_mark_eV": -1.7}, "O 2p": {"electrons_per_atom": 5.0, "centre_eV": -2.82, "lower_mark_eV": -7.5, "upper_mark_eV": -0.4}}, "shares_within_0.3_eV_of_the_valence_band_top_percent": {"O 2p": 94, "P 3p": 1, "the rest": 4}, "shares_within_0.3_eV_of_the_conduction_band_bottom_percent": {"As 4s": 39, "O 2p": 37, "P 3p": 5, "the rest": 19}, "shares_of_the_highest_filled_state_percent": {"O 2p": 97, "P 3p": 1, "the rest": 3}, "shares_of_the_lowest_empty_state_percent": {"As 4s": 34, "O 2p": 30, "the rest": 36}}, "ground_state": {"method": "r²SCAN", "program": "our DFT code", "energy_above_hull_meV_per_atom": 0, "magnetic_order": "none"}, "run_times": {"this_property": ["Our DFT code, r²SCAN single point with density of states (12 atoms, 108 k-points, 1,176-point k-mesh for the density of states): 31 s on 16 vCPUs (Intel Xeon)."]}}